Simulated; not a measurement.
{"film": "amorphous In–Zn oxide (In:Zn = 1:2)", "defect": "an oxygen vacancy", "series": "Oxygen vacancies in amorphous In–Zn oxide (In:Zn = 1:2), from site to site", "method": "Plane-wave PAW DFT in our DFT code, at the one k-point (¼, ¼, ¼) and at the film's own fixed lattice. r²SCAN found the structures, with the middle of a smooth cutoff at 330 eV in the searches and then at 540 eV. HSE06, DD-PBE0 and HISS are single points at those structures, at 510 eV. DD-PBE0 has 1/ε∞ = 0.249 of exact exchange, by the film's calculated ε∞, and HISS is a double range-separated hybrid. An even number of electrons was relaxed without spin, and then tested for a lower magnetic state in r²SCAN, but in the hybrids only at saddles with a narrow gap. \"HSE06, relaxed\" is no single point, but has each structure converged again in HSE06. At each charge DFT relaxed starting structures about the site, and for a full shell that stayed there a learned potential proposed more. The lowest form at the site was taken, which needn't be the lowest in the cell. Where hops were searched, it then settled, step by step, into any lower minimum that it reaches with its electrons kept, either over less than 0.2 eV or, if that minimum is no hop away, by a way no higher than its lowest hop. Values are for the settled form unless they say otherwise. A vacancy lies at that O site of the perfect film which is left over when all O are matched to those by the least movement, so it can move while trapped electrons stay on some of the same metals. An ionised one often settles at another site, and its main level then includes that move. Annealing, which wasn't done, would let an ionised one find lower sites and the glass close up further about it, and so raise its levels. A hop moves an O or H by over 1.5 Å to another site, or changes what an H is bonded to. It keeps any trapped electrons at every minimum and saddle on its way, and in r²SCAN has a barrier back of at least 0.15 eV. Its barrier is r²SCAN's highest saddle over the start, with no zero-point energy or correction for images. Where it has several, those within 0.1 eV of that one were tested too, and some lower ones, as where its prefactor is large. Its rate adds the waiting time over any of them that lengthens the wait by a quarter or more in some method. An untested one may still be the slowest. A rate is along that one way, and counts no time in any minimum but the start. A hop's end may fall further. A single hop may be undone, so these aren't the activation energies of diffusion. Climbing-image nudged elastic bands (NEBs) ran towards the likeliest neighbouring minima. A saddle was sought at each hump, and any that converged was relaxed down both sides, until saddles, or NEBs with no hump, joined the two ends, or a few rounds had run. The lowest hops found are given, with each sort of end in turn. Rates are from harmonic transition-state theory with quantum modes and no thermal expansion, times Skodje and Truhlar's tunnelling factor for a parabolic barrier. A prefactor is one saddle's rate divided by exp(−barrier/kT), so it includes the zero-point energy, which the barrier leaves out. Every method's rate has r²SCAN's prefactor, in which any other mode within 15 cm⁻¹ of zero counts as 15. The modes are the whole cell's, at the lower cutoff. Structures and charges are r²SCAN's. In, Ga and Zn count as bonded to O within 2.65, 2.35 and 2.5 Å, and to H within 2.45, 2.2 and 2.25. A bond to O is broken or made if it passes that by 0.15 Å on both sides. Coordinates are in Å from the O, the vacant site, the H or the middle of two H.", "film's_making": "The film is modelled by 7 cubic, periodic and stoichiometric cells of 156 atoms, with no surface and no hydrogen of their own. A learned potential cooled each from a melt, at 10 K/ps from 1,900 to 700 K, at no pressure. 1 more of this film's cells was dropped for beginning to crystallise. r²SCAN relaxed the cells to zero pressure, though a cube keeps a shear stress of about 1 GPa, and aged them: it put a vacancy (neutral, and +2) or a proton at each O, or a hydride beside each metal atom, relaxed, undid that and relaxed again, and kept any form that was over 0.04 eV lower with no O–O or metal–metal bond. A wider search can still find lower ones. A sputtered or ALD film isn't made so, and its structure may differ.", "known_errors": "At 34 sites r²SCAN's search was repeated with twice the effort and another seed. Of their 50 lowest barriers, 37 stayed within 0.05 eV. The rest moved by a median of 24%, and three several-fold, mostly as the defect began in another form. At the full cutoff and with opposite finite differences, 12 hops' r²SCAN prefactors moved by 0.08 of a decade (root mean square; 20%), but the harmonic approximation itself wasn't tested. Converged again in cells eight times as large, in r²SCAN at the lower cutoff, 61 barriers moved by 0.10 eV (root mean square; 12% of their mean), and most where the defect rearranges the film widely. Nine more had saddles whose filled level lay over r²SCAN's conduction edge or within 0.3 eV of it, and at least four of those ionised. Even with their electrons kept at the defect, the nine fell by 25% on average (17% in HSE06 at those structures), and two by over 75%. At the same structures, 31 r²SCAN barriers differed in VASP by 0.05 eV (root mean square; 6%). Against the RPA at the same structures, 36 barriers of defects with H were on average 12% lower in r²SCAN, and 7 to 8% in HSE06 and DD-PBE0, while HISS's scattered by 12%. For 24 of bare vacancies, the root mean square difference was 5% in HSE06 and DD-PBE0, 10% in r²SCAN and 14% in HISS. ", "lab_check": "We found no measured barrier or rate that is known to be this defect's, so these values are unchecked. Models of films' anneals and transistors' drift that were built on like calculations have missed their tests against measurements.", "cell": {"atoms": "In24 Zn48 O84", "side_Å": 12.46, "film's_density_g/cm³": 6.17}, "site": "cell 1, site 154 (In2Zn2), an O that was chosen at random, apart from its cell's others", "charges": [{"charge": "+2", "start": {"vacant_O_site_in_the_perfect_film,_which_isn't_the_chosen_one": {"its_metals_(and_how_many_O_each_has)": "Zn at 2.05 Å (4 O), In at 2.19 Å (5 O), In at 2.22 Å (6 O), In at 2.30 Å (5 O), Zn at 2.33 Å (5 O)", "Bader_charge_e": -1.3, "electron's_potential_energy_over_the_mean_at_O_eV": 0.23}}, "search": "24 relaxations at neighbouring places, 39 NEBs and 40 saddles", "hops": [{"hop": "the vacancy moves", "saddles_on_the_way": 2, "film's_change": {"furthest_move": "O by 1.55 Å", "move_over_0.5_Å": "3 O and 3 Zn", "bonds_broken": "4 Zn–O", "bonds_made": "1 In–O and 3 Zn–O"}, "saddle": {"its_unstable_mode_moves_most": "O", "moving_O's_metals": "Zn at 1.90 Å (4 O), Zn at 1.92 Å (4 O), In at 2.04 Å (5 O)", "atoms_within_3.5_Å_of_the_moving_O_xyz": "O 0.00 0.00 0.00; Zn -1.81 -0.09 0.57; Zn -0.03 1.77 -0.73; In 1.92 -0.69 0.01; O -2.57 1.07 -1.07; O -1.77 0.39 2.48; O 1.36 -2.72 0.43; O 1.75 2.58 -0.23; O 2.55 0.10 -1.88; O -0.17 1.83 -2.69; O 3.09 0.72 1.06; O 1.71 -0.93 2.73; In 0.10 0.16 3.41; Zn -0.94 -2.13 -2.52; O -3.08 -1.51 0.16", "imaginary_wavenumber_cm⁻¹": 69}, "end": {"metals_about_the_emptied_site": "InZn2"}, "end_over_the_start_eV": {"r²SCAN": 0.14, "HSE06": 0.22, "DD-PBE0": 0.21, "HISS": 0.07, "HSE06, relaxed": 0.22}, "barrier_eV": {"r²SCAN": 0.37, "HSE06": 0.36, "DD-PBE0": 0.36, "HISS": 0.22, "HSE06, relaxed": 0.37}, "barrier's_range_across_methods": {"eV": 0.16, "percent_of_their_mean": 47}, "zero-point_change_eV": 0.04, "rates": {"100 °C": {"prefactor_THz": 0.88, "log10_of_the_rate_per_second": {"r²SCAN": 6.9, "HSE06": 7.1, "DD-PBE0": 7.1, "HISS": 9.0, "HSE06, relaxed": 7.0}, "range_in_decades": 2.1}, "250 °C": {"prefactor_THz": 1.1, "log10_of_the_rate_per_second": {"r²SCAN": 8.5, "HSE06": 8.6, "DD-PBE0": 8.6, "HISS": 10.0, "HSE06, relaxed": 8.5}, "range_in_decades": 1.5}, "400 °C": {"prefactor_THz": 1.2, "log10_of_the_rate_per_second": {"r²SCAN": 9.3, "HSE06": 9.4, "DD-PBE0": 9.4, "HISS": 10.5, "HSE06, relaxed": 9.3}, "range_in_decades": 1.2}}}, {"hop": "the vacancy moves", "saddles_on_the_way": 2, "film's_change": {"furthest_move": "O by 2.16 Å", "move_over_0.5_Å": "2 O and 1 Zn", "bonds_broken": "1 In–O and 2 Zn–O", "bonds_made": "3 In–O and 1 Zn–O"}, "saddle": {"its_unstable_mode_moves_most": "O", "moving_O's_metals": "Zn at 1.90 Å (5 O), In at 2.04 Å (5 O), In at 2.29 Å (5 O)", "atoms_within_3.5_Å_of_the_moving_O_xyz": "O 0.00 0.00 0.00; Zn -1.61 -0.11 -1.00; In 1.00 0.61 1.67; In 0.65 -2.19 -0.19; O 2.17 -1.02 0.83; O -2.14 1.77 -0.25; In -0.28 2.79 -0.22; O -1.34 -2.33 -0.93; Zn 2.85 -0.30 -0.83; O 1.55 -1.61 -2.06; O -0.33 2.42 1.89; O -1.30 0.08 -2.94; Zn -2.76 -2.06 0.38; Zn 0.49 -0.59 -3.39", "imaginary_wavenumber_cm⁻¹": 92}, "end": {"metals_about_the_emptied_site": "In2Zn2"}, "end_over_the_start_eV": {"r²SCAN": 0.09, "HSE06": 0.2, "DD-PBE0": 0.2, "HISS": 0.25, "HSE06, relaxed": 0.2}, "barrier_eV": {"r²SCAN": 0.48, "HSE06": 0.54, "DD-PBE0": 0.54, "HISS": 0.58, "HSE06, relaxed": 0.54}, "barrier's_range_across_methods": {"eV": 0.09, "percent_of_their_mean": 18}, "zero-point_change_eV": -0.02, "rates": {"100 °C": {"prefactor_THz": 23.0, "log10_of_the_rate_per_second": {"r²SCAN": 6.8, "HSE06": 6.0, "DD-PBE0": 6.0, "HISS": 5.6, "HSE06, relaxed": 6.1}, "range_in_decades": 1.3}, "250 °C": {"prefactor_THz": 23.0, "log10_of_the_rate_per_second": {"r²SCAN": 8.7, "HSE06": 8.1, "DD-PBE0": 8.1, "HISS": 7.8, "HSE06, relaxed": 8.2}, "range_in_decades": 0.9}, "400 °C": {"prefactor_THz": 23.0, "log10_of_the_rate_per_second": {"r²SCAN": 9.7, "HSE06": 9.3, "DD-PBE0": 9.3, "HISS": 9.0, "HSE06, relaxed": 9.3}, "range_in_decades": 0.7}}}, {"hop": "the vacancy moves", "saddles_on_the_way": 3, "film's_change": {"furthest_move": "O by 2.28 Å", "move_over_0.5_Å": "2 O and 2 Zn", "bonds_broken": "1 In–O and 3 Zn–O", "bonds_made": "1 In–O and 4 Zn–O"}, "saddle": {"its_unstable_mode_moves_most": "O", "moving_O's_metals": "In at 2.05 Å (5 O), In at 2.06 Å (5 O), In at 2.36 Å (5 O), In at 2.56 Å (6 O)", "atoms_within_3.5_Å_of_the_moving_O_xyz": "O 0.00 0.00 0.00; In 0.15 2.02 0.33; In -0.06 -1.15 -1.70; In -1.51 -0.35 1.77; O 0.04 -1.72 1.75; In 2.06 -1.30 0.80; O -0.09 2.05 -1.82; O -0.54 1.46 2.41; O 2.07 -1.81 -1.22; Zn 1.70 1.29 -2.31; O -2.03 -0.80 -2.34; Zn -1.89 1.27 -2.40; O 2.73 0.37 1.86; O -0.44 -3.15 -1.05; Zn -0.79 -3.21 0.83; O -3.36 0.06 0.76", "imaginary_wavenumber_cm⁻¹": 102}, "end": {"metals_about_the_emptied_site": "In3Zn"}, "end_over_the_start_eV": {"r²SCAN": 0.21, "HSE06": 0.32, "DD-PBE0": 0.32, "HISS": 0.48, "HSE06, relaxed": 0.33}, "barrier_eV": {"r²SCAN": 0.74, "HSE06": 0.85, "DD-PBE0": 0.84, "HISS": 0.93, "HSE06, relaxed": 0.85}, "barrier's_range_across_methods": {"eV": 0.19, "percent_of_their_mean": 23}, "zero-point_change_eV": -0.04, "rates": {"100 °C": {"prefactor_THz": 53.0, "log10_of_the_rate_per_second": {"r²SCAN": 3.7, "HSE06": 2.3, "DD-PBE0": 2.3, "HISS": 1.1, "HSE06, relaxed": 2.2}, "range_in_decades": 2.6}, "250 °C": {"prefactor_THz": 48.0, "log10_of_the_rate_per_second": {"r²SCAN": 6.6, "HSE06": 5.5, "DD-PBE0": 5.6, "HISS": 4.7, "HSE06, relaxed": 5.5}, "range_in_decades": 1.9}, "400 °C": {"prefactor_THz": 46.0, "log10_of_the_rate_per_second": {"r²SCAN": 8.1, "HSE06": 7.3, "DD-PBE0": 7.4, "HISS": 6.7, "HSE06, relaxed": 7.3}, "range_in_decades": 1.5}}}]}, {"charge": "0", "start": {"vacant_O_site_in_the_perfect_film": {"its_metals_(and_how_many_O_each_has)": "Zn at 2.02 Å (4 O), Zn at 2.04 Å (4 O), In at 2.09 Å (5 O), In at 2.16 Å (6 O)", "Bader_charge_e": -1.29, "electron's_potential_energy_over_the_mean_at_O_eV": -0.03}, "trapped_electrons": {"of_the_highest_filled_level": "In with 4 O has 15% (and gains 0.51 e), Zn with 3 O has 12% (and gains 0.31 e), In with 5 O has 8% (and gains 0.32 e)", "closest_of_those_metals": "Zn–In at 2.76 Å, against 2.99 in the perfect film"}}, "search": "13 relaxations at neighbouring places, 14 NEBs and 17 saddles", "ionising": "It can give electrons to the conduction band. In r²SCAN the lowest such way found has its top 0.39 eV over the start. That is only an upper bound, and has no rate, since the band lies well over its true edge at this k-point. That way is lower than any hop that was found at this charge, so in r²SCAN it would probably ionise first.", "hops": [{"hop": "the vacancy moves", "saddles_on_the_way": 2, "film's_change": {"furthest_move": "O by 3.53 Å", "move_over_0.5_Å": "1 O and 2 Zn", "bonds_broken": "5 Zn–O", "bonds_made": "2 In–O and 2 Zn–O"}, "saddle": {"its_unstable_mode_moves_most": "O", "moving_O's_metals": "Zn at 1.98 Å (4 O), Zn at 2.16 Å (4 O), Zn at 2.23 Å (4 O), In at 2.24 Å (5 O), Zn at 2.46 Å (4 O)", "atoms_within_3.5_Å_of_the_moving_O_xyz": "O 0.00 0.00 0.00; Zn 0.10 -1.62 1.14; Zn -1.17 -1.08 -1.46; Zn -1.89 0.48 1.09; In 0.06 1.90 -1.18; Zn 2.44 -0.27 -0.19; O -1.52 2.18 0.15; O -0.70 0.45 -2.61; O 2.09 -1.38 1.29; O 0.34 -2.44 -1.88; O -0.03 -0.97 3.10; Zn 1.23 0.02 -3.14", "imaginary_wavenumber_cm⁻¹": 169}, "end": {"trapped_electrons": {"of_the_highest_filled_level": "Zn with 3 O has 13% (and gains 0.49 e), Zn with 3 O has 10% (and gains 0.33 e), Zn with 3 O has 9% (and gains 0.28 e)", "closest_of_those_metals": "Zn–Zn at 2.51 Å, against 2.81 in the perfect film"}, "metals_about_the_emptied_site": "Zn4"}, "end_over_the_start_eV": {"r²SCAN": 0.55, "HSE06": 0.63, "DD-PBE0": 0.62, "HISS": 0.68, "HSE06, relaxed": 0.62}, "barrier_eV": {"r²SCAN": 2.12, "HSE06": 2.33, "DD-PBE0": 2.37, "HISS": 2.76, "HSE06, relaxed": 2.31}, "barrier's_range_across_methods": {"eV": 0.64, "percent_of_their_mean": 27}, "zero-point_change_eV": -0.07, "rates": {"100 °C": {"prefactor_THz": 250.0, "log10_of_the_rate_per_second": {"DD-PBE0": -17.6, "HISS": -22.8, "HSE06, relaxed": -16.8}, "range_in_decades": 6.0}, "250 °C": {"prefactor_THz": 200.0, "log10_of_the_rate_per_second": {"DD-PBE0": -8.5, "HISS": -12.2, "HSE06, relaxed": -8.0}, "range_in_decades": 4.3}, "400 °C": {"prefactor_THz": 190.0, "log10_of_the_rate_per_second": {"DD-PBE0": -3.5, "HISS": -6.4, "HSE06, relaxed": -3.0}, "range_in_decades": 3.3}}, "notes": ["At the saddle, in r²SCAN and HSE06, the highest filled level lies over the conduction edge or within 0.3 eV of it, so in a larger cell the band may take its electrons."]}], "notes": ["At the start, in r²SCAN, the highest filled level lies over the conduction edge or within 0.3 eV of it, so in a larger cell the band may take its electrons."]}], "note_on_the_runs": "A run of rough relaxations has up to four, with the time of all and the steps of the longest.", "run_times": ["rough r²SCAN relaxations of a search, in our DFT code, 11 runs (155 atoms): 30 to 293 s each on 8 vCPUs (AMD EPYC).", "rough r²SCAN bands, with their saddles and descents, in our DFT code, 53 runs (155 atoms): 123 to 1,380 s each on 8 vCPUs (AMD EPYC, Intel Xeon).", "r²SCAN saddle search and single point, in our DFT code, 5 runs (155 atoms): 176 to 452 s each on 8 vCPUs (AMD EPYC, Intel Xeon).", "single points in HSE06, DD-PBE0, HISS, with the search for lower states, in our DFT code, 6 runs (155 atoms): 529 to 5,497 s each on 16 vCPUs (AMD EPYC, Intel Xeon).", "HSE06 saddle search and single point, in our DFT code, 4 runs (155 atoms): 538 to 788 s each on 16 vCPUs (AMD EPYC).", "r²SCAN relaxation and single point, in our DFT code, 4 runs (155 atoms): 143 to 370 s each on 8 vCPUs (AMD EPYC, Intel Xeon).", "single points in HSE06, DD-PBE0, HISS, with the search for lower states, in our DFT code (155 atoms): 33 s on one H200.", "HSE06 relaxation and single point, in our DFT code (155 atoms): 18 s on one H200.", "the whole cell's rough r²SCAN force constants, by finite differences, in our DFT code, 6 runs (155 atoms): 19,257 to 22,116 s each on 4 vCPUs (Intel Xeon).", "single points in HSE06, DD-PBE0, HISS, with the search for lower states, in our DFT code (155 atoms): 49 s on one H100.", "HSE06 relaxation and single point, in our DFT code, 2 runs (155 atoms): 291 to 618 s each on 16 vCPUs (AMD EPYC, Intel Xeon).", "HSE06 relaxation and single point, in our DFT code (155 atoms): 25 s on one H100."]}